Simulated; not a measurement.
{"formula": "LaYRh4Ge4", "space_group": "P4/mmm", "property": "Bader charges", "method": {"name": "r²SCAN, with Bader's analysis of the density", "program": "our DFT code", "known_error": "In our tests on over 100 crystals, our DFT code's and VASP's mean charges of an element differed by 0.01 e in the median, and by about 0.3 e at most, in perchlorates, where our DFT code's match a calculation with all the electrons."}, "notes": ["A Bader charge is not an oxidation state: in a salt it's usually smaller, and in an alloy it also counts how the atoms share the space.", "Our own script averages the atoms' charges, and gives any maximum of the density on a bond between two like atoms of a non-metal or metalloid to those atoms.", "Electrons between the atoms, as in an electride, count as an atom's unless the density has a maximum there."], "structure": {"cell": {"a": 4.146, "c": 10.498}, "sites": [["La", "1a", 0, 0, 0], ["Y", "1d", 0.5, 0.5, 0.5], ["Rh", "4i", 0, 0.5, 0.2561], ["Ge", "2g", 0, 0, 0.3803], ["Ge", "2h", 0.5, 0.5, 0.1316]], "relaxed_in": "r²SCAN", "starting_structure": "a guess, made by putting other elements into another crystal's structure, and relaxing or resizing it with learned potentials"}, "values": {"mean_charges_e": {"La": 1.56, "Y": 1.78, "Rh": -0.67, "Ge": -0.16}, "mean_basin_volumes_Å3": {"La": 21.1, "Y": 15.6, "Rh": 18.8, "Ge": 17.1}}, "ground_state": {"method": "r²SCAN", "program": "our DFT code", "energy_above_hull_meV_per_atom": 1, "magnetic_order": "none"}, "run_times": {"this_property": ["Our DFT code, r²SCAN single point with Bader charges (10 atoms, 486 k-points): 40 s on 4 vCPUs (AMD EPYC)."]}}